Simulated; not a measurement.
{"material": "P-6m2 NbN(10-10) on C2/c MgGeO₃(110)", "family": "metals on semiconductors and insulators", "design": {"substrate": "MgGeO3", "film": "NbN P-6m2", "fit": 1}, "method": "One abrupt interface between two stoichiometric slabs in vacuum, at 0 K, with the film strained to the substrate. Indices are on the axes of each space group's standard setting. Each crystal was relaxed beforehand in r²SCAN+rVV10 in VASP. The learned potential PET-MAD ranked its faces and endings, and with D3 chose the arrangement, and but for magnetic metals and some other magnets set the film's thinning and inner displacements and each slab's far face, which DFT holds as they are. r²SCAN+rVV10 in our DFT code (PAW, 480 eV, dipole correction) relaxed up to 6 Å on each side of the interface, and the same atoms of each slab alone, for up to three pairs of endings. The values are those of the pair with the highest work of separation less the cost of its two cuts, which is the potential's less what the bare slabs gain in DFT. Band edges are those of the unstrained bulk crystals in HSE06, plus any spin–orbit shift from r²SCAN in VASP, lined up by the atoms' potentials in each slab's middle, and followed to the interface along any field there.", "check_against_measurements": {"summary": "The barriers were compared with published measurements on 249 pairs, whatever face was measured and with a pair's two barriers related by its measured gap, and were 0.45 eV off for electrons and 0.53 for holes (root mean square), with the largest misses on wide gaps. Their differences between two substrates under one metal beat predicting none, though for electrons only narrowly without the gaps of over 5 eV, but those between two metals on one substrate didn't: they were 0.44 eV off against 0.38, though 70% of those measured at 0.2 eV or more had the right sign. The works were compared with those of 62 pairs, mostly from liquid drops on ceramics or glass and then raised by 28% (the median by which the solid metals' calculated surface energies exceed their liquids' measured surface tensions), and were 0.76 J/m² too high on average, most of all on nitrides, SiC and diamond, and their differences were worse than predicting none (1.04 against 0.54 J/m²). The dipole is unchecked. Where two metals' barriers were calculated to differ by 0.65 eV or more, the measured difference was typically a third of that, so a ranking of metals is the calculation's, and may not hold in real contacts. The 25 electron barriers that were calculated at 0.6 eV or less, with 1.5 eV or more for holes, were 0.5 eV too low on average. About a fifth of the library was added after this comparison: most of its magnets, ordered alloys and semimetals, every crystal of over 24 atoms, and those with Pr, Nd or a noble gas. Eleven electron barriers with those metals, seven of them Cr's, were then 0.77 eV off, or 0.43 without Cr on BN, which was 2.2 eV too low. Three more were stopped unfinished.", "properties": {"electron barrier": {"bar": "missed, with an error in a change of substrate of 0.63 eV, against a bar of 0.40 and 1.31 for predicting no change", "least_change_taken_as_resolved": "0.65 eV"}, "hole barrier": {"bar": "missed, with an error in a change of substrate of 0.80 eV, against a bar of 0.40 and 1.71 for predicting no change", "least_change_taken_as_resolved": "0.8 eV"}}, "failed": {"a barrier's change between two metals on one substrate": "an error of 0.44 eV, against a bar of 0.40 and 0.38 for predicting no change", "work of separation": "an error in a change of 1.04 J/m², against a bar of 0.45 and 0.54 for predicting no change"}}, "warnings": ["Nothing tests how far the two crystals would react in time, or whether this interface could be grown. Other faces, endings or oxygen contents can give very different values."], "caution": "Some of these results are doubtful; see the notes after them.", "substrate": {"formula": "MgGeO3", "space_group": "C2/c", "lattice_lengths_A": [9.559, 8.865, 5.145], "face": "(110)", "cells_in_the_ending": 1, "outer_planes_before_relaxing": "O, MgO at 0.6 Å, GeO at 1.2 Å, MgO at 1.6 Å", "on_the_relaxed_bare_face": "each element's outermost atom lies at a depth of 0.0 Å for O, 0.7 Å for Mg and 1.0 Å for Ge", "hse06_gap_eV": 4.59, "r2scan_rvv10_gap_without_spin_orbit_coupling_eV": 3.4, "spin_orbit_coupling_included": true, "bare_ionisation_energy_eV": 8.16, "bare_electron_affinity_eV": 3.58}, "film": {"formula": "NbN", "space_group": "P-6m2", "lattice_lengths_A": [2.948, 2.948, 2.873], "face": "(10-10)", "cells_in_the_ending": 1, "outer_planes_before_relaxing": "N, Nb at 0.9 Å, N at 2.6 Å", "on_the_relaxed_bare_face": "each element's outermost atom lies at a depth of 0.0 Å for N and 0.6 Å for Nb", "note": "The lattice lengths are the unstrained crystal's, and the bare levels the strained film's.", "bare_work_function_eV": 5.66}, "fit": "8 cells of NbN(10-10) on 2 of MgGeO₃(110), with [2-42-3] along [1-10], in 66.5 Å² and 200 atoms; the film is strained by −0.1% and −1.7% in the plane and +0.6% along its normal", "values": {"electron_barrier_eV": 1.68, "hole_barrier_eV": 2.9, "work_of_separation_J_per_m2": 0.75, "shortest_distance_across_A": 2.19, "interface_dipole_eV": 0.4}, "standard_errors": {}, "definitions": {"electron_barrier_eV": "The substrate's conduction edge less the Fermi level.", "hole_barrier_eV": "The Fermi level less the substrate's valence edge.", "work_of_separation_J_per_m2": "The energy to part the interface into two relaxed slabs, with the film still strained.", "shortest_distance_across_A": "The shortest distance between an atom of the substrate and one of the film.", "interface_dipole_eV": "How far joining raises the film's levels against the substrate's, from where a common vacuum level puts them."}, "search": ["the learned potential PET-MAD, with D3's dispersion, relaxed 32 placings, and has a work of separation of 0.78 J/m² for this one", "MgGeO₃ ends, before relaxing and in one cell of its face, in O, MgO at 0.6 Å, GeO at 1.2 Å, MgO at 1.6 Å", "NbN ends, before relaxing and in one cell of its face, in N, Nb at 0.9 Å, N at 2.6 Å"], "other_endings": [], "bonding": "shortest distance across 2.19 Å (Nb–O, the film's atom first); contacts within 1.17 times their covalent radii and 0.7 Å of both atoms' shortest: Nb–O 3.0 per nm² at 2.19–2.31 Å, N–Mg 1.5 per nm² at 2.23 Å, Nb–Mg 1.5 per nm² at 3.18 Å", "structure": {"cell_A": [[-0.867, 6.461, 0.0], [-10.291, 0.0, 0.0], [0.0, 0.0, 46.08]], "symbols": "O Mg O Ge O Mg O O Ge O O Ge O O Mg O Ge O Mg O O Mg O Ge O Mg O O Ge O O Ge O O Mg O Ge O Mg O O Mg O Ge O Mg O O Ge O O Ge O O Mg O Ge O Mg O O Mg O Ge O Mg O O Ge O O Ge O O Mg O Ge O Mg O O Mg O Ge O Mg O O Ge O O Ge O O Mg O Ge O Mg O O Mg O Ge O Mg O O Ge O O Ge O O Mg O Ge O Mg O Nb N Nb N Nb N Nb N Nb N Nb N Nb N Nb N Nb N Nb N Nb N Nb N Nb N Nb N Nb N Nb N Nb N Nb N Nb N Nb N Nb N Nb N Nb N Nb N Nb N Nb N Nb N Nb N Nb N Nb N Nb N Nb N Nb N Nb N Nb N Nb N Nb N Nb N Nb N Nb N", "substrate_atoms": 120, "positions_from_the_learned_potential_A": [[-1.58, 6.32, 7.1], [-1.41, 1.53, 7.76], [-2.16, 3.43, 7.73], [-1.49, 4.98, 8.12], [-3.13, 1.02, 8.46], [-3.79, 2.86, 8.89], [-4.91, 4.7, 8.71], [-0.39, 1.97, 9.39], [-4.07, 6.11, 9.48], [-2.38, 5.46, 9.68], [-2.85, 2.82, 10.7], [-1.16, 2.24, 10.9], [-4.78, 6.4, 11.02], [-5.44, 3.66, 11.57], [-1.33, 5.56, 11.64], [-1.26, 0.99, 12.09], [-3.75, 3.4, 12.14], [-3.0, 4.87, 12.56], [-3.02, 0.2, 12.85], [-3.84, 2.1, 13.28], [-5.64, 5.88, 13.61], [-0.45, 1.31, 14.03], [-1.34, 3.11, 14.33], [-5.73, 4.58, 14.76], [-2.2, 0.52, 14.77], [-3.02, 2.4, 15.18], [-4.03, 4.31, 15.32], [-4.7, 1.5, 15.84], [-3.16, 5.74, 16.0], [-1.46, 5.17, 16.24], [-2.01, 2.42, 17.1], [-0.31, 1.85, 17.34], [-3.91, 6.09, 17.49], [-4.58, 3.29, 18.01], [-5.59, 5.2, 18.15], [-0.4, 0.62, 18.56], [-2.88, 3.01, 18.57], [-2.13, 4.49, 19.01], [-3.02, 6.28, 19.3], [-2.97, 1.72, 19.73], [-4.77, 5.5, 20.05], [-4.73, 0.93, 20.48], [-0.48, 2.72, 20.73], [-4.87, 4.19, 21.18], [-1.35, 0.14, 21.26], [-2.16, 2.03, 21.61], [-3.2, 3.94, 21.81], [-3.85, 1.18, 22.33], [-2.32, 5.37, 22.47], [-5.77, 4.75, 22.65], [-1.12, 2.1, 23.48], [-4.6, 1.43, 23.85], [-3.09, 5.65, 23.99], [-3.73, 2.85, 24.62], [-4.84, 4.73, 24.47], [-4.62, 0.11, 24.96], [-1.97, 2.73, 24.92], [-1.26, 4.2, 25.38], [-2.05, 6.0, 25.67], [-1.5, 1.49, 26.04], [-6.72, 6.32, 7.1], [-6.56, 1.53, 7.76], [-7.31, 3.43, 7.73], [-6.63, 4.98, 8.12], [-8.28, 1.02, 8.46], [-8.94, 2.86, 8.89], [-10.05, 4.7, 8.71], [-5.54, 1.97, 9.39], [-9.21, 6.11, 9.48], [-7.52, 5.46, 9.68], [-7.99, 2.82, 10.7], [-6.3, 2.24, 10.9], [-9.93, 6.4, 11.02], [-10.58, 3.66, 11.57], [-6.48, 5.56, 11.64], [-6.4, 0.99, 12.09], [-8.89, 3.4, 12.14], [-8.14, 4.87, 12.56], [-8.17, 0.2, 12.85], [-8.98, 2.1, 13.28], [-10.79, 5.88, 13.61], [-5.59, 1.31, 14.03], [-6.48, 3.11, 14.33], [-10.88, 4.58, 14.76], [-7.35, 0.52, 14.77], [-8.17, 2.4, 15.18], [-9.18, 4.31, 15.32], [-9.85, 1.5, 15.84], [-8.31, 5.74, 16.0], [-6.61, 5.17, 16.24], [-7.15, 2.42, 17.1], [-5.45, 1.85, 17.34], [-9.06, 6.09, 17.49], [-9.73, 3.29, 18.01], [-10.74, 5.2, 18.15], [-5.54, 0.62, 18.56], [-8.02, 3.01, 18.57], [-7.27, 4.49, 19.01], [-8.17, 6.28, 19.3], [-8.12, 1.72, 19.73], [-9.92, 5.5, 20.05], [-9.87, 0.93, 20.48], [-5.62, 2.72, 20.77], [-10.03, 4.18, 21.17], [-6.48, 0.14, 21.27], [-7.29, 2.03, 21.65], [-8.35, 3.94, 21.81], [-8.96, 1.17, 22.3], [-7.45, 5.35, 22.46], [-10.92, 4.76, 22.62], [-6.29, 2.06, 23.7], [-9.7, 1.47, 23.8], [-8.14, 5.63, 24.0], [-8.9, 2.88, 24.61], [-9.89, 4.8, 24.41], [-9.8, 0.12, 24.83], [-7.2, 2.57, 25.23], [-6.42, 4.08, 25.56], [-7.18, 5.97, 25.79], [-7.28, 1.15, 26.2], [-10.66, 5.72, 38.98], [-0.75, 3.7, 38.11], [-9.86, 4.5, 36.43], [-10.23, 2.49, 35.56], [-10.66, 5.71, 33.85], [-0.74, 3.7, 32.99], [-9.86, 4.51, 31.28], [-10.19, 2.52, 30.49], [-9.06, 3.27, 28.74], [-0.75, 3.69, 28.05], [-1.12, 1.68, 38.98], [-2.36, 6.12, 38.11], [-0.31, 0.47, 36.43], [-1.55, 4.91, 35.56], [-1.12, 1.68, 33.85], [-2.36, 6.12, 32.99], [-0.32, 0.48, 31.26], [-1.55, 4.91, 30.42], [-10.65, 5.7, 28.68], [-2.36, 6.03, 27.9], [-2.73, 4.1, 38.98], [-3.1, 2.08, 38.11], [-1.92, 2.89, 36.43], [-2.3, 0.87, 35.56], [-2.73, 4.1, 33.85], [-3.1, 2.08, 32.99], [-1.9, 2.86, 31.27], [-2.32, 0.83, 30.46], [-1.14, 1.73, 27.98], [-3.16, 2.11, 28.07], [-3.47, 0.07, 38.98], [-4.71, 4.5, 38.11], [-3.54, 5.31, 36.43], [-3.91, 3.29, 35.56], [-3.47, 0.06, 33.85], [-4.71, 4.5, 32.99], [-3.53, 5.31, 31.29], [-3.9, 3.29, 30.45], [-2.75, 4.08, 28.72], [-4.71, 4.5, 28.09], [-5.08, 2.49, 38.98], [-5.46, 0.47, 38.11], [-4.28, 1.27, 36.43], [-5.52, 5.72, 35.56], [-5.09, 2.48, 33.85], [-5.46, 0.46, 32.99], [-4.27, 1.26, 31.29], [-5.51, 5.71, 30.45], [-3.46, 0.06, 28.72], [-5.42, 0.41, 28.02], [-6.69, 4.91, 38.98], [-7.07, 2.89, 38.11], [-5.89, 3.7, 36.43], [-6.27, 1.68, 35.56], [-6.7, 4.91, 33.85], [-7.07, 2.89, 32.99], [-5.89, 3.69, 31.29], [-6.26, 1.67, 30.41], [-5.1, 2.49, 28.7], [-7.08, 2.94, 28.1], [-7.44, 0.87, 38.98], [-8.68, 5.31, 38.11], [-7.5, 6.12, 36.43], [-7.88, 4.1, 35.56], [-7.44, 0.87, 33.85], [-8.68, 5.31, 32.99], [-7.51, 6.13, 31.28], [-7.88, 4.11, 30.45], [-6.69, 4.9, 28.73], [-8.66, 5.29, 27.95], [-9.05, 3.3, 38.98], [-9.43, 1.27, 38.11], [-8.25, 2.08, 36.43], [-8.62, 0.06, 35.56], [-9.05, 3.29, 33.85], [-9.42, 1.27, 32.99], [-8.25, 2.07, 31.27], [-8.63, 0.06, 30.39], [-7.44, 0.89, 28.49], [-9.46, 1.28, 28.02]], "relaxed_positions_A": [[-1.58, 6.32, 7.1], [-1.41, 1.53, 7.76], [-2.16, 3.43, 7.73], [-1.49, 4.98, 8.12], [-3.13, 1.02, 8.46], [-3.79, 2.86, 8.89], [-4.91, 4.7, 8.71], [-0.39, 1.97, 9.39], [-4.07, 6.11, 9.48], [-2.38, 5.46, 9.68], [-2.85, 2.82, 10.7], [-1.16, 2.24, 10.9], [-4.78, 6.4, 11.02], [-5.44, 3.66, 11.57], [-1.33, 5.56, 11.64], [-1.26, 0.99, 12.09], [-3.75, 3.4, 12.14], [-3.0, 4.87, 12.56], [-3.02, 0.2, 12.85], [-3.84, 2.1, 13.28], [-5.64, 5.88, 13.61], [-0.45, 1.31, 14.03], [-1.34, 3.11, 14.33], [-5.73, 4.58, 14.76], [-2.2, 0.52, 14.77], [-3.02, 2.4, 15.18], [-4.03, 4.31, 15.32], [-4.7, 1.5, 15.84], [-3.16, 5.74, 16.0], [-1.46, 5.17, 16.24], [-2.01, 2.42, 17.1], [-0.31, 1.85, 17.34], [-3.91, 6.09, 17.49], [-4.58, 3.29, 18.01], [-5.59, 5.2, 18.15], [-0.4, 0.62, 18.56], [-2.88, 3.01, 18.57], [-2.13, 4.49, 19.01], [-3.02, 6.28, 19.3], [-2.97, 1.72, 19.73], [-4.77, 5.5, 20.05], [-4.73, 0.93, 20.48], [-0.5, 2.72, 20.72], [-4.87, 4.18, 21.18], [-1.35, 0.14, 21.25], [-2.15, 2.03, 21.65], [-3.19, 3.93, 21.8], [-3.86, 1.19, 22.32], [-2.32, 5.37, 22.47], [-5.77, 4.75, 22.64], [-1.13, 2.1, 23.54], [-4.57, 1.44, 23.86], [-3.11, 5.68, 23.96], [-3.71, 2.85, 24.64], [-4.82, 4.73, 24.47], [-4.61, 0.11, 24.94], [-1.95, 2.7, 25.05], [-1.3, 4.23, 25.38], [-2.06, 6.06, 25.66], [-1.5, 1.48, 26.18], [-6.72, 6.32, 7.1], [-6.56, 1.53, 7.76], [-7.31, 3.43, 7.73], [-6.63, 4.98, 8.12], [-8.28, 1.02, 8.46], [-8.94, 2.86, 8.89], [-10.05, 4.7, 8.71], [-5.54, 1.97, 9.39], [-9.21, 6.11, 9.48], [-7.52, 5.46, 9.68], [-7.99, 2.82, 10.7], [-6.3, 2.24, 10.9], [-9.93, 6.4, 11.02], [-10.58, 3.66, 11.57], [-6.48, 5.56, 11.64], [-6.4, 0.99, 12.09], [-8.89, 3.4, 12.14], [-8.14, 4.87, 12.56], [-8.17, 0.2, 12.85], [-8.98, 2.1, 13.28], [-10.79, 5.88, 13.61], [-5.59, 1.31, 14.03], [-6.48, 3.11, 14.33], [-10.88, 4.58, 14.76], [-7.35, 0.52, 14.77], [-8.17, 2.4, 15.18], [-9.18, 4.31, 15.32], [-9.85, 1.5, 15.84], [-8.31, 5.74, 16.0], [-6.61, 5.17, 16.24], [-7.15, 2.42, 17.1], [-5.45, 1.85, 17.34], [-9.06, 6.09, 17.49], [-9.73, 3.29, 18.01], [-10.74, 5.2, 18.15], [-5.54, 0.62, 18.56], [-8.02, 3.01, 18.57], [-7.27, 4.49, 19.01], [-8.17, 6.28, 19.3], [-8.12, 1.72, 19.73], [-9.92, 5.5, 20.05], [-9.87, 0.93, 20.48], [-5.63, 2.72, 20.75], [-10.03, 4.18, 21.17], [-6.48, 0.13, 21.24], [-7.29, 2.02, 21.67], [-8.35, 3.92, 21.77], [-8.98, 1.2, 22.3], [-7.46, 5.34, 22.43], [-10.92, 4.76, 22.62], [-6.27, 2.06, 23.69], [-9.72, 1.48, 23.81], [-8.17, 5.62, 23.96], [-8.9, 2.9, 24.61], [-9.92, 4.8, 24.42], [-9.8, 0.11, 24.82], [-7.2, 2.57, 25.21], [-6.44, 4.09, 25.53], [-7.19, 5.97, 25.68], [-7.3, 1.12, 26.13], [-10.74, 5.65, 38.89], [-0.82, 3.63, 38.02], [-9.93, 4.44, 36.34], [-10.31, 2.42, 35.47], [-10.74, 5.65, 33.76], [-0.82, 3.63, 32.9], [-9.94, 4.44, 31.19], [-10.29, 2.43, 30.35], [-9.13, 3.22, 28.61], [-0.81, 3.64, 28.01], [-1.19, 1.62, 38.89], [-2.43, 6.05, 38.02], [-0.39, 0.4, 36.34], [-1.63, 4.84, 35.47], [-1.19, 1.61, 33.76], [-2.43, 6.05, 32.9], [-0.39, 0.41, 31.17], [-1.63, 4.84, 30.34], [-10.73, 5.64, 28.58], [-2.43, 5.96, 27.85], [-2.8, 4.04, 38.89], [-3.18, 2.02, 38.02], [-2.0, 2.82, 36.34], [-2.37, 0.81, 35.47], [-2.8, 4.03, 33.76], [-3.17, 2.02, 32.9], [-1.99, 2.81, 31.18], [-2.37, 0.79, 30.3], [-1.21, 1.63, 28.34], [-3.26, 2.05, 27.99], [-3.54, 0.0, 38.89], [-4.79, 4.44, 38.02], [-3.61, 5.25, 36.34], [-3.98, 3.23, 35.47], [-3.55, -0.0, 33.76], [-4.79, 4.44, 32.9], [-3.61, 5.25, 31.19], [-3.98, 3.23, 30.36], [-2.81, 4.01, 28.63], [-4.78, 4.44, 27.99], [-5.16, 2.42, 38.89], [-5.53, 0.4, 38.02], [-4.35, 1.21, 36.34], [-5.59, 5.65, 35.47], [-5.16, 2.42, 33.76], [-5.53, 0.4, 32.9], [-4.35, 1.21, 31.19], [-5.59, 5.65, 30.35], [-3.56, -0.02, 28.59], [-5.49, 0.35, 27.94], [-6.77, 4.85, 38.89], [-7.14, 2.82, 38.02], [-5.97, 3.63, 36.34], [-6.34, 1.61, 35.47], [-6.77, 4.84, 33.76], [-7.14, 2.82, 32.9], [-5.97, 3.63, 31.2], [-6.34, 1.61, 30.31], [-5.16, 2.43, 28.6], [-7.15, 2.88, 28.0], [-7.51, 0.81, 38.89], [-8.75, 5.25, 38.02], [-7.58, 6.05, 36.34], [-7.95, 4.04, 35.47], [-7.52, 0.8, 33.76], [-8.75, 5.25, 32.9], [-7.59, 6.07, 31.18], [-7.96, 4.04, 30.35], [-6.77, 4.84, 28.62], [-8.75, 5.23, 27.86], [-9.12, 3.23, 38.89], [-9.5, 1.21, 38.02], [-8.32, 2.02, 36.34], [-8.7, -0.0, 35.47], [-9.13, 3.23, 33.76], [-9.5, 1.21, 32.9], [-8.32, 2.01, 31.18], [-8.7, -0.01, 30.31], [-7.52, 0.83, 28.41], [-9.51, 1.22, 27.97]], "largest_force_eV_per_A": 0.067}, "notes_on_the_results": {"known_limit": "Against measurements of liquid metals on crystals with a gap, this method's works of separation did worse than predicting no change. They are those of ideal, clean faces, and can be many times the measured ones, above all on diamond, SiC and nitrides. "}, "run_times": ["structure search with the learned potential PET-MAD and D3 (200 atoms): 304 s on 16 vCPUs (Intel Xeon).", "r²SCAN+rVV10 potentials and edges of a bulk crystal in our DFT code (20 atoms): 7 s on 16 vCPUs (AMD EPYC).", "HSE06 band edges of a bulk crystal in our DFT code (20 atoms): 10 s on 16 vCPUs (AMD EPYC).", "r²SCAN+rVV10 relaxation of a slab in our DFT code, 3 runs (80 to 200 atoms): 54 to 2,870 s each on 16 vCPUs (AMD EPYC, Intel Xeon).", "r²SCAN+rVV10 single point of a slab in our DFT code (200 atoms): 271 s on 60 vCPUs (Intel Xeon).", "r²SCAN+rVV10 single point of a slab in our DFT code, 2 runs (80 to 120 atoms): 29 to 147 s each on 16 vCPUs (AMD EPYC)."]}